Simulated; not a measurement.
{"series": "Pairs of a vacancy of N with a defect on a site of B in zinc-blende BN, at the charge 0", "what_changes": "the partner", "about": "These values are gathered from the members' own records, and the series may have further members that aren't given here. A pair of members is compared in the methods that have both. The methods disagree on it if two put it in opposite orders, each by more than any stated margin, and it's otherwise too close to tell if one is within that margin. Signs are counted likewise. A percentage is null where the mean size is within the margin. Agreement between methods doesn't show that they're right.", "quantities": [{"quantity": "the relaxation volume, in Å³", "methods_and_checks": ["Plane-wave PAW DFT, from supercells' stresses, with each method on its own lattice. Against measurements, and as a share of their mean size, HSE06 missed the volumes of 12 dopants in Si, Ge, GaAs and diamond by 20% on average, the pressure shifts of 16 levels in Si, Ge, GaAs and InP by 19%, and the traceless dipoles of 6 defects in Si and diamond by 26%, with every clear sign right. Most of those levels' shifts are largely the band's own. No other host was checked, and so no oxide or nitride."], "members": [{"member": "Be on a site of B", "HSE06": 0.4, "DD-r²SCAN": 0.5, "r²SCAN": 0.5}, {"member": "Mg on a site of B", "HSE06": 5.8, "DD-r²SCAN": 5.8, "r²SCAN": 5.9}, {"member": "Si on a site of B", "HSE06": 3.1, "DD-r²SCAN": 3.2, "r²SCAN": 3.2}, {"member": "a vacancy of B", "HSE06": 3.8, "DD-r²SCAN": 3.8, "r²SCAN": 3.7}], "agreement": {"margin": 0.7, "all methods": {"on_each_member's_sign": {"agree": 3, "disagree": 0, "too_close_to_tell": 1}, "on_each_pair's_order": {"agree": 5, "disagree": 0, "too_close_to_tell": 1}}, "DD-r²SCAN against HSE06": {"on_each_member's_sign": {"agree": 3, "disagree": 0, "too_close_to_tell": 1}, "on_each_pair's_order": {"agree": 5, "disagree": 0, "too_close_to_tell": 1}, "mean_difference": 0.05, "mean_absolute_difference_as_percent_of_the_mean_size": 1.5, "mean_absolute_difference_in_changes_between_members_as_percent_of_their_mean_size": 2.4}, "r²SCAN against HSE06": {"on_each_member's_sign": {"agree": 3, "disagree": 0, "too_close_to_tell": 1}, "on_each_pair's_order": {"agree": 5, "disagree": 0, "too_close_to_tell": 1}, "mean_difference": 0.05, "mean_absolute_difference_as_percent_of_the_mean_size": 3.1, "mean_absolute_difference_in_changes_between_members_as_percent_of_their_mean_size": 3.6}}}]}